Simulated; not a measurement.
{"formula": "La5Ge3S", "space_group": "P6_3/mcm", "property": "orbital make-up of the electronic states", "method": {"name": "r²SCAN, with Löwdin's projections of the states", "program": "our DFT code", "known_error": "In our tests on 61 crystals, our DFT code and VASP agreed within 0.05 eV on a centre and 1 point on a share nine times in ten, but another choice of orbitals often changes a share by 10 to 60% of itself, and typically moves a centre by 0.1 eV, or by 0.3 for an early metal's d and 0.7 for a metal's p."}, "notes": ["Our DFT code projects the states on free atoms' orbitals, made orthogonal by Löwdin's method, and our own script averages over energy, so counts and shares are approximate.", "A shell's centre is the mean energy of the middle 80% of its filled states, over all its element's atoms, and its marks are the means around their 10% and 90% points. Its count includes its share of the bonds, so a formally empty shell has one too.", "Energies are from the Fermi level, and states are counted down to −12 eV, or −17 for La 5d, Ge 4s, Ge 4p and S 3p. A shell may have gaps between its marks, so its centre is a mean and needn't be a level. Weight in a distant band can pull a mark far out, and the centre too.", "Densities of states are of both spins, and are converged to about 5%, except beside narrow peaks and in dips. Those at the Fermi level are averaged over about 0.1 eV, so beside a steep edge they take in its tail.", "The rest of the states lies in shells that aren't named, such as most elements' outer s, or in no orbital, as between the atoms. Most metals' empty p shells aren't projected on, so their neighbours' counts and shares take in part of that weight.", "The d shell of La is wide enough to take in part of the neighbours' states, so its weight in the filled states and at the Fermi level can be too high.", "The f shell of La is empty in the free atom, so its count is mixed in from other states, and its weight in the filled states and at the Fermi level depends much on the projection."], "caution": "The crystal's structure or ground state is in some doubt; see the notes after the results.", "structure": {"cell": {"a": 9.146, "c": 7.073}, "sites": [["La", "4d", "1/3", "2/3", 0], ["La", "6g", 0.2523, 0, 0.25], ["Ge", "6g", 0.605, 0, 0.25], ["S", "2b", 0, 0, 0]], "relaxed_in": "r²SCAN", "starting_structure": "a guess, made by putting other elements into another crystal's structure, and relaxing or resizing it with learned potentials"}, "values": {"filled_shells": {"La 5d": {"electrons_per_atom": 2.0, "centre_eV": -2.21, "lower_mark_eV": null, "upper_mark_eV": -0.5}, "La 4f": {"electrons_per_atom": 0.2, "centre_eV": -1.57, "lower_mark_eV": -4.8, "upper_mark_eV": -0.5}, "Ge 4s": {"electrons_per_atom": 1.4, "centre_eV": -7.74, "lower_mark_eV": -8.1, "upper_mark_eV": -7.0}, "Ge 4p": {"electrons_per_atom": 3.0, "centre_eV": -1.53, "lower_mark_eV": -2.4, "upper_mark_eV": -0.7}, "S 3p": {"electrons_per_atom": 4.4, "centre_eV": -4.36, "lower_mark_eV": -4.9, "upper_mark_eV": -3.1}}, "states_at_the_fermi_level_per_eV_per_atom": 0.52, "mean_states_per_eV_per_atom_in_ranges_from_the_fermi_level": {"−1.5 to 0 eV": 0.75, "−0.3 to 0 eV": 0.37, "0 to 0.3 eV": 0.79, "0 to 1.5 eV": 0.86}, "shares_at_the_fermi_level_percent": {"La 5d": 81, "Ge 4p": 7, "La 4f": 6, "S 3p": 1, "the rest": 4}, "states_at_the_fermi_level_per_eV_per_atom_of_its_element": {"La 5d": 0.76, "La 4f": 0.061, "Ge 4s": 0.007, "Ge 4p": 0.11, "S 3p": 0.031}}, "ground_state": {"method": "r²SCAN", "program": "our DFT code", "energy_above_hull_meV_per_atom": 56, "magnetic_order": "ferromagnetic"}, "notes_on_the_results": {"notes": ["Part of La 5d lies far down, among the s bands, which pull its lower mark down to −6.8 eV, so that isn't given as a value.", "Within 1.5 eV of the Fermi level the density of states, per eV and atom and averaged over about 0.1 eV, is highest (1.62) at the upper end of that range. Within 1.5 eV of the Fermi level it is lowest (0.10) at −0.35 eV.", "The remaining notes are on the crystal's structure and ground state.", "DFT often gives a metal weak moments that the real one lacks, so this one's may not be real."]}, "run_times": {"this_property": ["Our DFT code, r²SCAN single point with density of states (18 atoms, 5×5×5 k-mesh, 810-point k-mesh for the density of states, spin-polarised): 67 s on 16 vCPUs (AMD EPYC)."]}}